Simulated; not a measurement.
{"material": "R3c BiFeO₃(11-20) on Fm-3m CeO₂(110)", "family": "junctions of semiconductors and insulators", "design": {"substrate": "CeO2", "film": "BiFeO3", "fit": 1}, "method": "One abrupt interface between two stoichiometric slabs in vacuum, at 0 K, with the film strained to the substrate. Indices are on the axes of each space group's standard setting. Each crystal was relaxed beforehand in r²SCAN+rVV10 in VASP. The learned potential PET-MAD ranked its faces and endings, and with D3 chose the arrangement, and but for magnetic metals and some other magnets set the film's thinning and inner displacements and each slab's far face, which DFT holds as they are. r²SCAN+rVV10 in our DFT code (PAW, 480 eV, dipole correction) relaxed up to 6 Å on each side of the interface, and the same atoms of each slab alone, for up to three pairs of endings. The values are those of the pair with the highest work of separation less the cost of its two cuts, which is the potential's less what the bare slabs gain in DFT. Band edges are those of the unstrained bulk crystals in HSE06, plus any spin–orbit shift from r²SCAN in VASP, lined up by the atoms' potentials in each slab's middle, and followed to the interface along any field there.", "check_against_measurements": {"summary": "The valence offsets were compared with published measurements on 103 pairs, whatever face was measured, and the conduction offsets on 40, many of them derived from measured gaps. They were 0.91 and 0.93 eV off (root mean square). Half of the valence offsets were within 0.38 eV, but 19 missed by over 1 eV, and the worst by 3.9 eV. Sorted afterwards, those with a face that is said to be made neutral by a partly filled plane, or with a warning of a field, did no better than predicting no change, and those with a gap of over 6 eV were about 1.2 eV off. The work and the dipole are unchecked. About a fifth of the library was added after this comparison: most of its magnets, ordered alloys and semimetals, every crystal of over 24 atoms, and those with Pr, Nd or a noble gas.", "properties": {"valence offset": {"bar": "missed, with a mean error in a change of 0.92 eV, against a bar of 0.35 and 1.76 for predicting no change", "least_change_taken_as_resolved": "0.95 eV"}, "conduction offset": {"bar": "missed, with a mean error in a change of 0.70 eV, against a bar of 0.35 and 1.42 for predicting no change", "least_change_taken_as_resolved": "0.95 eV"}}}, "known_limit": "Our DFT code often warns that a k-mesh, which is shifted off Γ, lacks the crystal's symmetry. For 107 bulk crystals with that warning, the HSE06 gaps were within 0.1 eV of VASP's. Its effect on the slabs is untested.", "warnings": ["HSE06 can miss a magnet's gap by over 1 eV. It makes those of iron(III)'s and chromium(III)'s oxides too wide, and those of manganese(II)'s compounds too narrow.", "Nothing tests how far the two crystals would react in time, or whether this interface could be grown. Other faces, endings or oxygen contents can give very different values."], "caution": "Some of these results are doubtful; see the notes after them.", "substrate": {"formula": "CeO2", "space_group": "Fm-3m", "lattice_lengths_A": [5.422, 5.422, 5.422], "face": "(110)", "cells_in_the_ending": 1, "outer_planes_before_relaxing": "CeO₂, CeO₂ at 1.9 Å", "on_the_relaxed_bare_face": "each element's outermost atom lies at a depth of 0.0 Å for O and 0.1 Å for Ce", "hse06_gap_eV": 3.48, "r2scan_rvv10_gap_without_spin_orbit_coupling_eV": 2.23, "spin_orbit_coupling_included": true, "bare_ionisation_energy_eV": 6.05, "bare_electron_affinity_eV": 2.57}, "film": {"formula": "BiFeO3", "space_group": "R3c", "lattice_lengths_A": [5.558, 5.558, 13.717], "face": "(11-20)", "cells_in_the_ending": 1, "outer_planes_before_relaxing": "O₂, O at 0.9 Å, Bi₂Fe₂ at 1.3 Å, O at 1.7 Å (the cut goes through a plane of O₃, and leaves it partly filled, with O₂)", "on_the_relaxed_bare_face": "each element's outermost atom lies at a depth of 0.0 Å for Bi, 0.0 Å for O and 1.6 Å for Fe", "space_group_note": "The group is that without the spins. The cell was relaxed in a magnetic order of lower symmetry.", "note": "The lattice lengths are the unstrained crystal's, and the bare levels the strained film's.", "hse06_gap_eV": 3.38, "r2scan_rvv10_gap_without_spin_orbit_coupling_eV": 1.89, "spin_orbit_coupling_included": false, "bare_ionisation_energy_eV": 5.31, "bare_electron_affinity_eV": 1.93}, "fit": "1 cell of BiFeO₃(11-20) on 2 of CeO₂(110), with [1-10-1] along [001], in 41.6 Å² and 130 atoms; the film is strained by −2.5% and −3.2% in the plane and +1.9% along its normal", "values": {"valence_offset_eV": 0.81, "conduction_offset_eV": 0.71, "work_of_separation_J_per_m2": 1.7, "shortest_distance_across_A": 2.19, "interface_dipole_eV": 0.07, "alignment": "staggered (type II), with the lower conduction edge in CeO₂ and the higher valence edge in BiFeO₃"}, "standard_errors": {}, "definitions": {"valence_offset_eV": "The film's valence edge less the substrate's.", "conduction_offset_eV": "The film's conduction edge less the substrate's.", "work_of_separation_J_per_m2": "The energy to part the interface into two relaxed slabs, with the film still strained.", "shortest_distance_across_A": "The shortest distance between an atom of the substrate and one of the film.", "interface_dipole_eV": "How far joining raises the film's levels against the substrate's, from where a common vacuum level puts them."}, "search": ["the learned potential PET-MAD, with D3's dispersion, relaxed 30 placings of 3 pairs of endings, and has a work of separation of 1.85 J/m² for this one", "CeO₂ ends, before relaxing and in one cell of its face, in CeO₂, CeO₂ at 1.9 Å", "BiFeO₃ ends, before relaxing and in one cell of its face, in O₂, O at 0.9 Å, Bi₂Fe₂ at 1.3 Å, O at 1.7 Å (the cut goes through a plane of O₃, and leaves it partly filled, with O₂)", "the potential has no spin, and was given Ga in place of Fe"], "other_endings": ["in the same DFT with BiFeO₃ ending in O, O at 0.4 Å, O at 1.3 Å, Bi₂Fe₂ at 1.7 Å (the cut goes through a plane of O₂, and leaves it partly filled, with O), which ranks 0.31 J/m² behind: valence offset +0.34 eV, conduction offset +0.24 eV, dipole +1.44 eV and work of separation 1.30 J/m², with a bare ionisation energy of 7.15 eV for BiFeO₃ and Bi–O nearest across (its joined cell's furthest atom, of Bi, moved 1.20 Å)", "in the same DFT with BiFeO₃ ending in O, O at 0.4 Å, O at 1.1 Å, Bi₂Fe₂ at 1.5 Å (the cut goes through a plane of O₃, and leaves it partly filled, with O), which ranks 0.38 J/m² behind: valence offset +0.92 eV, conduction offset +0.82 eV, dipole +1.87 eV and work of separation 1.34 J/m², with a bare ionisation energy of 7.00 eV for BiFeO₃ and Bi–O nearest across (its joined cell's furthest atom, of Bi, moved 1.25 Å; less sure, for a rearranged joined cell)"], "bonding": "shortest distance across 2.19 Å (Bi–O, the film's atom first); contacts within 1.17 times their covalent radii and 0.7 Å of both atoms' shortest: Bi–O 4.8 per nm² at 2.19–2.22 Å, O–Ce 7.2 per nm² at 2.23–2.64 Å", "magnetism": ["bulk BiFeO₃ is antiferromagnetic, with 4.0 µB on Fe, which came lowest from 6 collinear starts in VASP's r²SCAN before it was relaxed, by 89 meV for each magnetic atom; longer and non-collinear orders weren't tried, and the real crystal's may differ", "in our DFT code's spheres, which differ from VASP's, its magnetic atoms nearest the interface have 3.4 to 3.6 µB on Fe, against 3.5 to 3.8 µB on Fe at the bare face; inside the slab they have 3.7 µB on Fe", "BiFeO₃'s cells are counted as magnetic ones, and its slab's moments needn't cancel", "BiFeO₃'s edges leave out spin–orbit coupling", "with spins started as in the bulk, the joined cell has 0.0 µB, and its parts 0.0"], "moments_of_the_structures_atoms_bohr_magnetons": [-0.0, 0.0, 0.0, -0.0, -0.0, -0.0, -0.0, 0.0, 0.0, -0.0, 0.0, 0.0, -0.0, 0.0, 0.0, -0.0, 0.0, 0.0, -0.0, 0.0, 0.0, -0.0, 0.0, 0.0, -0.0, 0.0, 0.0, -0.0, 0.0, 0.0, -0.0, 0.0, 0.0, -0.0, -0.0, -0.0, -0.0, 0.0, 0.0, -0.0, 0.0, 0.0, -0.0, 0.0, 0.0, -0.0, 0.0, 0.0, -0.0, 0.0, 0.0, -0.0, 0.0, 0.0, -0.0, 0.0, 0.0, -0.04, 0.0, 0.0, -0.18, 0.2, -0.12, -0.0, -0.0, 3.5, -3.53, -0.01, 0.16, 0.07, 0.03, -0.06, -0.05, -0.0, 0.0, 3.66, -3.68, 0.03, 0.05, 0.04, -0.07, -0.05, -0.05, -0.0, 0.0, 3.7, -3.7, 0.05, 0.05, 0.06, -0.06, -0.05, -0.05, -0.0, 0.0, 3.7, -3.69, 0.05, 0.06, 0.06, -0.06, -0.04, -0.05, -0.0, 0.0, 3.7, -3.71, 0.05, 0.01, 0.05, -0.06, -0.07, -0.05, -0.0, 0.0, 3.65, -3.72, 0.05, 0.07, -0.03, -0.09, -0.01, 0.04, 0.0, 0.0, 3.63, -3.42, 0.09, -0.15, 0.1], "structure": {"cell_A": [[0.0, 5.422, 0.0], [-7.668, 0.0, 0.0], [0.0, 0.0, 51.84]], "symbols": "Ce O O Ce O O Ce O O Ce O O Ce O O Ce O O Ce O O Ce O O Ce O O Ce O O Ce O O Ce O O Ce O O Ce O O Ce O O Ce O O Ce O O Ce O O Ce O O Ce O O O O O Bi Bi Fe Fe O O O O O O Bi Bi Fe Fe O O O O O O Bi Bi Fe Fe O O O O O O Bi Bi Fe Fe O O O O O O Bi Bi Fe Fe O O O O O O Bi Bi Fe Fe O O O O O O Bi Bi Fe Fe O O O", "substrate_atoms": 60, "positions_from_the_learned_potential_A": [[-1.92, 2.71, 6.82], [-3.84, 3.99, 6.7], [-7.67, 1.42, 6.7], [-3.83, 5.42, 8.46], [-1.91, 1.36, 8.57], [-1.92, 4.06, 8.57], [-1.92, 2.71, 10.53], [-3.84, 4.06, 10.49], [-3.83, 1.35, 10.49], [-0.0, 0.0, 12.39], [-1.92, 1.36, 12.39], [-1.92, 4.07, 12.39], [-1.92, 2.71, 14.31], [-0.0, 4.07, 14.31], [-3.83, 1.36, 14.31], [-3.83, 0.0, 16.23], [-1.92, 1.36, 16.23], [-1.92, 4.07, 16.23], [-1.92, 2.71, 18.15], [-3.83, 4.07, 18.15], [-0.0, 1.36, 18.15], [-3.82, 0.0, 20.04], [-1.92, 1.35, 20.06], [-1.93, 4.07, 20.06], [-1.92, 2.7, 22.04], [-3.82, 4.05, 22.01], [-3.83, 1.33, 21.98], [-3.73, 5.4, 23.86], [-1.89, 1.3, 23.83], [-1.89, 4.1, 23.94], [-5.75, 2.71, 6.82], [-0.01, 3.99, 6.7], [-3.83, 1.42, 6.7], [-7.67, 5.42, 8.46], [-5.75, 1.36, 8.57], [-5.75, 4.06, 8.57], [-5.75, 2.71, 10.53], [-0.0, 4.06, 10.49], [-7.67, 1.35, 10.49], [-3.83, 0.0, 12.39], [-5.75, 1.36, 12.39], [-5.75, 4.07, 12.39], [-5.75, 2.71, 14.31], [-3.83, 4.07, 14.31], [0.0, 1.36, 14.31], [0.0, 0.0, 16.23], [-5.75, 1.36, 16.23], [-5.75, 4.07, 16.23], [-5.75, 2.71, 18.15], [0.0, 4.07, 18.15], [-3.83, 1.36, 18.15], [-0.01, 5.42, 20.03], [-5.74, 1.36, 20.05], [-5.74, 4.08, 20.06], [-5.75, 2.72, 21.95], [-0.01, 4.06, 21.95], [-0.0, 1.36, 21.93], [-0.06, 0.02, 23.78], [-5.78, 1.4, 23.82], [-5.78, 4.05, 23.94], [-0.05, 3.55, 45.07], [-4.07, 1.68, 45.14], [-1.82, 0.43, 44.57], [-2.14, 2.52, 44.26], [-6.08, 2.59, 43.97], [-4.06, 0.29, 43.96], [-0.2, 5.14, 44.1], [-6.06, 0.31, 43.98], [-0.31, 1.87, 42.83], [-3.61, 4.31, 42.85], [-3.65, 1.54, 42.49], [-0.34, 4.6, 42.3], [-5.89, 3.19, 41.62], [-6.18, 0.01, 41.21], [-2.3, 0.03, 41.25], [-0.25, 2.92, 41.26], [-4.03, 2.94, 41.24], [-2.11, 3.18, 40.84], [-4.19, 4.65, 40.1], [-7.46, 1.62, 39.9], [-7.47, 4.35, 39.75], [-4.15, 1.92, 39.58], [-2.07, 0.48, 38.82], [-2.3, 2.72, 38.42], [-6.14, 2.72, 38.43], [-4.05, 0.23, 38.44], [-0.21, 0.23, 38.41], [-5.91, 0.48, 38.03], [-0.32, 1.92, 37.27], [-3.64, 4.35, 37.1], [-3.64, 1.64, 36.92], [-0.31, 4.63, 36.75], [-5.91, 3.19, 35.98], [-6.14, 0.01, 35.59], [-2.3, 0.01, 35.6], [-0.21, 2.94, 35.61], [-4.05, 2.94, 35.58], [-2.07, 3.19, 35.2], [-4.15, 4.63, 34.44], [-7.47, 1.64, 34.27], [-7.47, 4.35, 34.09], [-4.15, 1.92, 33.92], [-2.07, 0.48, 33.15], [-2.3, 2.72, 32.76], [-6.14, 2.72, 32.76], [-4.05, 0.23, 32.78], [-0.21, 0.23, 32.75], [-5.91, 0.48, 32.37], [-0.32, 1.92, 31.6], [-3.6, 4.32, 31.45], [-3.61, 1.62, 31.26], [-0.37, 4.6, 31.12], [-5.89, 3.11, 30.39], [-6.14, 5.41, 29.99], [-2.27, 0.01, 30.04], [-0.17, 2.9, 29.85], [-4.06, 2.92, 29.9], [-2.06, 3.23, 29.44], [-4.22, 4.66, 28.88], [-0.01, 1.37, 28.79], [-7.23, 4.16, 28.44], [-4.01, 1.89, 28.28], [-2.07, 5.21, 27.31], [-2.49, 2.92, 27.02], [-5.83, 2.6, 25.67], [-3.94, 0.19, 27.29], [-0.28, 0.13, 27.47], [-4.04, 1.34, 25.8], [-7.18, 0.5, 25.9], [-4.1, 4.06, 26.14]], "relaxed_positions_A": [[-1.92, 2.71, 6.82], [-3.84, 3.99, 6.7], [-7.67, 1.42, 6.7], [-3.83, 5.42, 8.46], [-1.91, 1.36, 8.57], [-1.92, 4.06, 8.57], [-1.92, 2.71, 10.53], [-3.84, 4.06, 10.49], [-3.83, 1.35, 10.49], [0.0, 0.0, 12.39], [-1.92, 1.36, 12.39], [-1.92, 4.07, 12.39], [-1.92, 2.71, 14.31], [0.0, 4.07, 14.31], [-3.83, 1.36, 14.31], [-3.83, 0.0, 16.23], [-1.92, 1.36, 16.23], [-1.92, 4.07, 16.23], [-1.92, 2.71, 18.15], [-3.83, 4.07, 18.15], [0.0, 1.36, 18.15], [-3.82, 0.0, 20.06], [-1.92, 1.36, 20.06], [-1.92, 4.07, 20.07], [-1.92, 2.7, 22.04], [-3.83, 4.07, 22.01], [-3.83, 1.34, 21.99], [-3.74, 5.41, 23.88], [-1.89, 1.29, 23.83], [-1.9, 4.1, 23.96], [-5.75, 2.71, 6.82], [-0.01, 3.99, 6.7], [-3.83, 1.42, 6.7], [-7.67, 5.42, 8.46], [-5.75, 1.36, 8.57], [-5.75, 4.06, 8.57], [-5.75, 2.71, 10.53], [-0.0, 4.06, 10.49], [-7.67, 1.35, 10.49], [-3.83, 0.0, 12.39], [-5.75, 1.36, 12.39], [-5.75, 4.07, 12.39], [-5.75, 2.71, 14.31], [-3.83, 4.07, 14.31], [0.0, 1.36, 14.31], [0.0, 0.0, 16.23], [-5.75, 1.36, 16.23], [-5.75, 4.07, 16.23], [-5.75, 2.71, 18.15], [0.0, 4.07, 18.15], [-3.83, 1.36, 18.15], [-0.01, 5.42, 20.04], [-5.74, 1.36, 20.05], [-5.74, 4.07, 20.06], [-5.74, 2.71, 21.95], [0.0, 4.06, 21.96], [0.0, 1.35, 21.94], [-0.06, 0.01, 23.8], [-5.78, 1.39, 23.83], [-5.77, 4.04, 23.94], [-0.07, 3.53, 45.17], [-4.09, 1.67, 45.24], [-1.84, 0.41, 44.67], [-2.16, 2.51, 44.36], [-6.1, 2.57, 44.07], [-4.08, 0.28, 44.06], [-0.22, 5.12, 44.2], [-6.08, 0.3, 44.08], [-0.33, 1.86, 42.92], [-3.63, 4.3, 42.95], [-3.67, 1.53, 42.59], [-0.36, 4.58, 42.39], [-5.9, 3.17, 41.72], [-6.2, -0.01, 41.31], [-2.32, 0.01, 41.35], [-0.27, 2.9, 41.36], [-4.05, 2.93, 41.34], [-2.13, 3.16, 40.94], [-4.21, 4.63, 40.2], [-7.48, 1.6, 40.0], [-7.49, 4.33, 39.85], [-4.17, 1.9, 39.68], [-2.09, 0.47, 38.92], [-2.32, 2.71, 38.52], [-6.16, 2.71, 38.53], [-4.07, 0.22, 38.54], [-0.23, 0.22, 38.51], [-5.93, 0.46, 38.13], [-0.33, 1.9, 37.37], [-3.66, 4.33, 37.2], [-3.66, 1.62, 37.02], [-0.33, 4.62, 36.85], [-5.93, 3.18, 36.08], [-6.16, -0.0, 35.69], [-2.32, -0.0, 35.69], [-0.23, 2.93, 35.71], [-4.07, 2.93, 35.68], [-2.09, 3.17, 35.3], [-4.17, 4.62, 34.54], [-7.49, 1.62, 34.37], [-7.49, 4.33, 34.18], [-4.17, 1.9, 34.02], [-2.09, 0.47, 33.25], [-2.32, 2.71, 32.86], [-6.16, 2.71, 32.86], [-4.07, 0.22, 32.87], [-0.23, 0.22, 32.85], [-5.93, 0.46, 32.47], [-0.33, 1.9, 31.7], [-3.57, 4.31, 31.51], [-3.6, 1.61, 31.33], [-0.42, 4.6, 31.18], [-5.91, 3.14, 30.5], [-6.16, 5.37, 30.08], [-2.27, -0.01, 30.11], [-0.2, 2.87, 29.9], [-4.07, 2.92, 29.95], [-2.08, 3.25, 29.44], [-4.28, 4.7, 28.95], [-0.01, 1.39, 28.8], [-7.24, 4.17, 28.51], [-4.04, 1.92, 28.29], [-2.11, 5.29, 27.36], [-2.54, 2.88, 27.0], [-5.81, 2.61, 25.65], [-3.96, 0.18, 27.33], [-0.27, 0.12, 27.5], [-4.0, 1.41, 25.78], [-7.14, 0.45, 25.91], [-4.1, 4.07, 26.12]], "largest_force_eV_per_A": 0.054}, "notes_on_the_results": {"warnings": ["BiFeO₃'s bare levels, and so the dipole, are those of its partly filled plane, and may be far from a real surface's. So may the line-up, where the crystals hardly bond.", "The joined cell has rearranged, moving an atom of O in BiFeO₃ by 2.4 Å, and another search could end elsewhere.", "Alone, the slab of BiFeO₃ has rearranged, moving an atom of O by 2.6 Å, much as in the joined cell. Its bare levels are that slab's, and the work is measured against it."]}, "run_times": ["structure search with the learned potential PET-MAD and D3 (130 atoms): 375 s on 16 vCPUs (Intel Xeon).", "r²SCAN+rVV10 potentials and edges of a bulk crystal in our DFT code (3 atoms): 14 s on 16 vCPUs (AMD EPYC).", "HSE06 band edges of a bulk crystal in our DFT code (3 atoms): 74 s on 16 vCPUs (AMD EPYC).", "r²SCAN+rVV10 potentials and edges of a bulk crystal in our DFT code (10 atoms): 40 s on 16 vCPUs (AMD EPYC).", "HSE06 band edges of a bulk crystal in our DFT code (10 atoms): 28 s on 16 vCPUs (AMD EPYC).", "r²SCAN+rVV10 relaxation of a slab in our DFT code, 10 runs (60 to 130 atoms): 239 to 8,699 s each on 16 vCPUs (AMD EPYC, Intel Xeon).", "r²SCAN+rVV10 single point of a slab in our DFT code, 4 runs (60 to 130 atoms): 131 to 10,397 s each on 16 vCPUs (AMD EPYC, Intel Xeon).", "r²SCAN+rVV10 relaxation of a slab in our DFT code, 3 runs (70 atoms): 163 to 731 s each on 16 vCPUs (AMD EPYC, Intel Xeon).", "r²SCAN+rVV10 single point of a slab in our DFT code, 3 runs (70 atoms): 78 to 187 s each on 16 vCPUs (AMD EPYC, Intel Xeon)."]}